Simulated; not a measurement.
{"series": "Reactions of SiH2ClCH3 in the gas: exchange at Si–CH3", "what_changes": "the other molecule", "about": "These values are gathered from the members' own records, and the series may have further members that aren't given here. A pair of members is compared in the methods that have both. The methods disagree on it if two put it in opposite orders, each by more than any stated margin, and it's otherwise too close to tell if one is within that margin. Signs are counted likewise. A percentage is null where the mean size is within the margin. Agreement between methods doesn't show that they're right.", "quantities": [{"quantity": "the reaction's enthalpy at 298 K, in kJ/mol", "methods_and_checks": ["Single points in def2-TZVPD in PySCF, on ωB97X-D3(BJ) structures (or in a few cases ωB97X-V's) that the learned potential OrbMol-v2 proposed, with harmonic thermal terms. Each is one reaction of free molecules in the gas, which was listed by rule, and the pair may react faster in another way. Against measurements on small molecules, ωB97M-V missed three of our five marks. Its reaction enthalpies are off by 7 kJ/mol on average (8%) in 27 cases with no transition metal, which passed, and by 20 (24%) in 14 with one, which missed. Its 16 rates of abstraction are off threefold on average, which passed. Its 12 other rates are off twentyfold, and their changes between like cases by 106%, which missed. The worst are its only two of transition metals: Ti(NMe2)4 with NH3 is ten million times too slow, for no known reason, and Fe(CO)4 with H2, which changes spin, 20,000 times too fast. Its 20 activation energies are off by 7 kJ/mol (42%), which missed. In that order CCSD(T), which lacks that Ti case, is off by 6%, 16%, elevenfold, eightfold and 21%. Four more cases have no calculated rate. Nearly all the rates are of silanes and germanes, and none is of Mo, W, Ru, Rh or Ir, nor of an exchange between centres, a silylation, an addition to an oxo or a transfer of O."], "members": [{"member": "SiH2ClCH3 + AlH3 → SiH3Cl + AlH2(CH3)", "ωB97M-V": 8.0, "PW6B95-D3(BJ)": 6.9, "PBE0-D3(BJ)": 8.0, "r²SCAN-D4": 6.5}, {"member": "SiH2ClCH3 + BH3 → SiH3Cl + BH2CH3", "ωB97M-V": -3.7, "PW6B95-D3(BJ)": -5.9, "PBE0-D3(BJ)": -6.1, "r²SCAN-D4": -6.1}, {"member": "SiH2ClCH3 + H2 → SiH3Cl + CH4", "ωB97M-V": -4.9, "PW6B95-D3(BJ)": -7.4, "PBE0-D3(BJ)": -5.3, "r²SCAN-D4": -2.9}, {"member": "SiH2ClCH3 + SiH4 → SiH3Cl + SiH3CH3", "ωB97M-V": 11.8, "PW6B95-D3(BJ)": 11.2, "PBE0-D3(BJ)": 11.5, "r²SCAN-D4": 12.0}], "agreement": {"margin": 4.0, "all methods": {"on_each_member's_sign": {"agree": 2, "disagree": 0, "too_close_to_tell": 2}, "on_each_pair's_order": {"agree": 4, "disagree": 0, "too_close_to_tell": 2}}, "PW6B95-D3(BJ) against ωB97M-V": {"on_each_member's_sign": {"agree": 3, "disagree": 0, "too_close_to_tell": 1}, "on_each_pair's_order": {"agree": 4, "disagree": 0, "too_close_to_tell": 2}, "mean_difference": -1.6, "mean_absolute_difference_as_percent_of_the_mean_size": 22.5, "mean_absolute_difference_in_changes_between_members_as_percent_of_their_mean_size": 11.0}, "PBE0-D3(BJ) against ωB97M-V": {"on_each_member's_sign": {"agree": 3, "disagree": 0, "too_close_to_tell": 1}, "on_each_pair's_order": {"agree": 4, "disagree": 0, "too_close_to_tell": 2}, "mean_difference": -0.775, "mean_absolute_difference_as_percent_of_the_mean_size": 10.9, "mean_absolute_difference_in_changes_between_members_as_percent_of_their_mean_size": 11.8}, "r²SCAN-D4 against ωB97M-V": {"on_each_member's_sign": {"agree": 2, "disagree": 0, "too_close_to_tell": 2}, "on_each_pair's_order": {"agree": 4, "disagree": 0, "too_close_to_tell": 2}, "mean_difference": -0.425, "mean_absolute_difference_as_percent_of_the_mean_size": 21.5, "mean_absolute_difference_in_changes_between_members_as_percent_of_their_mean_size": 24.1}}}, {"quantity": "the enthalpy of the fastest path's highest saddle over the free reactants at 298 K, in kJ/mol", "methods_and_checks": ["Single points in def2-TZVPD in PySCF, on ωB97X-D3(BJ) structures (or in a few cases ωB97X-V's) that the learned potential OrbMol-v2 proposed, with harmonic thermal terms. Each is one reaction of free molecules in the gas, which was listed by rule, and the pair may react faster in another way. Against measurements on small molecules, ωB97M-V missed three of our five marks. Its reaction enthalpies are off by 7 kJ/mol on average (8%) in 27 cases with no transition metal, which passed, and by 20 (24%) in 14 with one, which missed. Its 16 rates of abstraction are off threefold on average, which passed. Its 12 other rates are off twentyfold, and their changes between like cases by 106%, which missed. The worst are its only two of transition metals: Ti(NMe2)4 with NH3 is ten million times too slow, for no known reason, and Fe(CO)4 with H2, which changes spin, 20,000 times too fast. Its 20 activation energies are off by 7 kJ/mol (42%), which missed. In that order CCSD(T), which lacks that Ti case, is off by 6%, 16%, elevenfold, eightfold and 21%. Four more cases have no calculated rate. Nearly all the rates are of silanes and germanes, and none is of Mo, W, Ru, Rh or Ir, nor of an exchange between centres, a silylation, an addition to an oxo or a transfer of O."], "members": [{"member": "SiH2ClCH3 + AlH3 → SiH3Cl + AlH2(CH3)", "ωB97M-V": 79.3, "PW6B95-D3(BJ)": 66.3, "PBE0-D3(BJ)": 61.5, "r²SCAN-D4": 60.8}, {"member": "SiH2ClCH3 + BH3 → SiH3Cl + BH2CH3", "ωB97M-V": 53.7, "PW6B95-D3(BJ)": 39.9, "PBE0-D3(BJ)": 30.6, "r²SCAN-D4": 35.7}, {"member": "SiH2ClCH3 + H2 → SiH3Cl + CH4", "ωB97M-V": 276.0, "PW6B95-D3(BJ)": 269.5, "PBE0-D3(BJ)": 255.9, "r²SCAN-D4": 258.1}, {"member": "SiH2ClCH3 + SiH4 → SiH3Cl + SiH3CH3", "ωB97M-V": 267.2, "PW6B95-D3(BJ)": 254.6, "PBE0-D3(BJ)": 249.1, "r²SCAN-D4": 256.0}], "agreement": {"margin": 4.0, "all methods": {"on_each_member's_sign": {"agree": 4, "disagree": 0}, "on_each_pair's_order": {"agree": 5, "disagree": 0, "too_close_to_tell": 1}}, "PW6B95-D3(BJ) against ωB97M-V": {"on_each_member's_sign": {"agree": 4, "disagree": 0}, "on_each_pair's_order": {"agree": 6, "disagree": 0}, "mean_difference": -11.5, "mean_absolute_difference_as_percent_of_the_mean_size": 6.8, "mean_absolute_difference_in_changes_between_members_as_percent_of_their_mean_size": 2.6}, "PBE0-D3(BJ) against ωB97M-V": {"on_each_member's_sign": {"agree": 4, "disagree": 0}, "on_each_pair's_order": {"agree": 6, "disagree": 0}, "mean_difference": -19.8, "mean_absolute_difference_as_percent_of_the_mean_size": 11.7, "mean_absolute_difference_in_changes_between_members_as_percent_of_their_mean_size": 2.1}, "r²SCAN-D4 against ωB97M-V": {"on_each_member's_sign": {"agree": 4, "disagree": 0}, "on_each_pair's_order": {"agree": 5, "disagree": 0, "too_close_to_tell": 1}, "mean_difference": -16.4, "mean_absolute_difference_as_percent_of_the_mean_size": 9.7, "mean_absolute_difference_in_changes_between_members_as_percent_of_their_mean_size": 2.6}}}]}